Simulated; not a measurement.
{"property": "nucleation of a metal on a surface: a small cluster, flat against heaped", "metal": "Mg", "atoms": 2, "substrate": "bare TiC(100)", "series": ["Mg clusters on bare TiC(100), by the number of atoms", "Clusters of 2 atoms on bare TiC(100), by the metal", "Clusters of 2 Mg atoms, by the substrate"], "slab": "The slab was cut from the bulk crystal, with 4 atomic layers. The lowest 2 are held at the bulk's places. Its cell has 104 atoms. ", "method": "Plane-wave PAW DFT, with a dipole correction, a 3×3 k-mesh and 0.15 eV of Gaussian smearing, from which the energies are extrapolated to none. r²SCAN+rVV10 (cutoff 450 eV) chose the structures. RPBE (420 eV) and PBEsol (420 eV) relaxed those again wherever they give a value, with no wider search. All are on r²SCAN+rVV10's lattice. In the DFT code each final energy had a search for lower electronic states with collinear spins, which doesn't try every magnetic order. There is no spin–orbit, zero-point or thermal term, and no vibrations were calculated. The free atom is in each method's lowest state, which needn't be the real atom's.", "search": "The learned potentials PET-MAD-S v1.6.0 and PET-OMat-S v1.0.0 (with D3) and a third one relaxed 350 random, grown and altered starts, and any that split or came within 4.3 Å of its periodic image was dropped. r²SCAN+rVV10 at 450 eV on a 2×2 k-mesh shifted off Γ began to relax 9 of their low structures, and went on with 3, of which 3 had the full settings. A potential also chose some of the relaxations' steps, but every structure here ends on DFT's own forces (at most 0.06 eV/Å, or 0.08 in the other relaxed methods).", "definitions": "A cluster is heaped if an atom sits on top of others, or stands over 1.2 Å above one and clearly further from the slab, so an upright one counts. Any other is called flat, and can be tilted, puckered or even three-dimensional. Either may be a saddle. One under which a bond of the slab has parted counts apart, as reacted. Reactions, alloying and defects weren't searched for. But for their difference, the energies are of the lower of flat and heaped, and a positive binding is a gain.", "known_errors": "This method missed our own marks against measurements. In r²SCAN+rVV10, dimers' binding on metals had a median error of 47% (0.09 eV; always guessing the measured median gives 34%), too strong in 6 of 14, with the right sign in 10 of 11 changes over 0.1 eV. Lone atoms' binding, nearly all on metals, had a median error of 26% (0.53 eV; always guessing the measured median gives 15%), too strong in 21 of 26, with the right sign in 48 of 62 changes over 0.1 eV. Whether the flat cluster of six is the lower gave the observed wetting in 50 of 59 pairs, and wrongly said 'wets' in 9 and 'does not wet' in 0, while guessing that metals alone are wetted gets 50. No nitride, silica or passivated face was among these. A search of twice the effort from another seed, on 25 random pairs of this sort, ended over 0.1 eV lower for 8 of 129 structures and as much higher for 1 (by at most 1.2 eV, or 11% of that one's binding against free atoms). It found 6 forms that the first hadn't, and missed 3. With a denser mesh (and a metal one layer thicker) or a wider sheet, the binding per atom of 12 clusters of four against free atoms moved by at most 0.09 eV (2%). Heaped less flat moved by at most 0.11 eV (10% of its mean size), but for one case whose new search missed the lowest heap, by 2.0 eV.", "energies_eV": {"binding per atom, against lone adatoms": {"r²SCAN+rVV10": 0.26, "RPBE": 0.32, "PBEsol": 0.36}, "binding of the last atom, against a lone adatom": {"r²SCAN+rVV10": 0.52, "RPBE": 0.64, "PBEsol": 0.71}, "energy per atom over the bulk metal": {"r²SCAN+rVV10": 0.39, "RPBE": 0.55, "PBEsol": 0.38}, "binding per atom, against free atoms": {"r²SCAN+rVV10": 1.43, "RPBE": 0.78, "PBEsol": 1.33}}, "agreement_on_the_sign": {"binding per atom, against lone adatoms": "all 3 methods agree"}, "forms_not_found": {"heaped": "Of the heaped structures that r²SCAN+rVV10 followed, 1 became flat."}, "structures_in_r²SCAN+rVV10": {"surface_cell_ang": [[11.02, 0.0], [0.0, 11.02]], "flat": {"shape": "a line", "raised_atoms": 0, "distances_between_neighbours_ang": [2.81], "each_atom's_nearest_in_the_slab_ang": ["C 2.13", "C 2.13"], "heights_over_the_clean_slab's_highest_atom_but_H_ang": [2.2, 2.2], "largest_move_of_a_slab_atom_but_H_ang": 0.09, "atoms'_Hirshfeld_moments_muB": [0.0, 0.0], "moment_of_the_cell_muB": 0.0, "work_function_eV": 3.58, "binding_within_the_cluster_lifted_off_and_frozen_eV": -0.13, "binding_of_that_frozen_cluster_to_the_slab_eV": 2.99, "distance_to_its_periodic_image_ang": 8.8, "atoms_from_its_middle_ang": ["Mg -0.78 -1.17 0.00", "Mg 0.78 1.17 0.00"], "nearest_slab_atoms_ang": ["C -0.86 -1.31 -2.12", "C 0.87 1.30 -2.12", "Ti -1.30 0.87 -2.32", "Ti 1.31 -0.88 -2.32", "Ti -2.99 -1.71 -2.32", "Ti 0.43 3.41 -2.32", "Ti 3.00 1.70 -2.32", "Ti -0.42 -3.42 -2.32"]}}, "lone_adatom": {"binding_against_the_free_atom_eV": {"r²SCAN+rVV10": 1.17, "RPBE": 0.46, "PBEsol": 0.98}, "in_r²SCAN+rVV10": {"each_atom's_nearest_in_the_slab_ang": ["C 2.14"], "heights_over_the_clean_slab's_highest_atom_but_H_ang": [2.23], "largest_move_of_a_slab_atom_but_H_ang": 0.09, "bader_charge_e": 0.84, "atoms'_Hirshfeld_moments_muB": [0.7], "moment_of_the_cell_muB": 1.0, "work_function_eV": 4.09}}, "free_atom's_unpaired_electrons": {"r²SCAN+rVV10": 0.0, "RPBE": 0.0, "PBEsol": 0.0}, "bulk_metal_cohesive_energy_eV": {"r²SCAN+rVV10": 1.82, "RPBE": 1.33, "PBEsol": 1.72}, "clean_slab_in_r²SCAN+rVV10": {"work_function_eV": 4.5}, "run_times": ["relaxations with a learned potential, and not DFT, 4 runs (105 to 106 atoms): 1 to 6 s each on one shared H100.", "search for a cluster's structures on the learned potential PET-MAD-S v1.6.0, 2 runs (105 to 106 atoms): 196 to 403 s each on 8 vCPUs (AMD EPYC).", "search for a cluster's structures on the learned potential PET-OMat-S v1.0.0, 2 runs (105 to 106 atoms): 159 to 160 s each on 8 vCPUs (AMD EPYC, Intel Xeon).", "r²SCAN+rVV10 points of a first look at a cluster, in the DFT code, 4 runs (105 to 106 atoms): 11 to 13 s each on one H100.", "r²SCAN+rVV10 points of a first look at a cluster (first steps chosen on PET-MAD-S v1.6.0, corrected to them), in the DFT code, 5 runs (105 to 106 atoms): 18 to 23 s each on one H100.", "r²SCAN+rVV10 points of a first look at a cluster (first steps chosen on PET-OMat-S v1.0.0, corrected to them), in the DFT code, 4 runs (105 to 106 atoms): 16 to 22 s each on one H100.", "r²SCAN+rVV10 points that relax a cluster, with the search for lower states (first steps chosen on PET-MAD-S v1.6.0, corrected to them), in the DFT code, 3 runs (105 to 106 atoms): 39 to 134 s each on one H100.", "r²SCAN+rVV10 points that relax a cluster, with the search for lower states (first steps chosen on PET-OMat-S v1.0.0, corrected to them), in the DFT code (106 atoms): 56 s on one H100.", "RPBE points that relax a cluster, with the search for lower states (first steps chosen on PET-MAD-S v1.6.0, corrected to them), in the DFT code, 2 runs (105 to 106 atoms): 29 to 35 s each on one H100.", "PBEsol points that relax a cluster, with the search for lower states (first steps chosen on PET-MAD-S v1.6.0, corrected to them), in the DFT code, 2 runs (105 to 106 atoms): 29 to 35 s each on one H100.", "r²SCAN+rVV10 single points of a cluster lifted off its slab, with the search for lower states, in the DFT code (2 atoms): 9 s on one H100.", "r²SCAN+rVV10 relaxation of a clean slab (104 atoms): 403 s on 16 vCPUs (AMD EPYC).", "test of whether clusters break a slab's bonds, on the learned potential PET-MAD-S v1.6.0 (108 atoms): 92 s on 4 vCPUs (Intel Xeon).", "test of whether clusters break a slab's bonds, on the learned potential PET-OMat-S v1.0.0 (108 atoms): 54 s on 4 vCPUs (Intel Xeon).", "drawing of a cluster's random starts, 14 runs (105 to 110 atoms): 3 to 5 s each on 4 vCPUs (AMD EPYC, Intel Xeon).", "RPBE relaxation of a clean slab, 2 runs (104 atoms): 24 to 392 s each on 16 vCPUs (AMD EPYC).", "PBEsol relaxation of a clean slab, 2 runs (104 atoms): 23 to 453 s each on 16 vCPUs (AMD EPYC).", "r²SCAN+rVV10 single point of a clean slab, with the search for lower states, in the DFT code (104 atoms): 398 s on 16 vCPUs (AMD EPYC).", "r²SCAN+rVV10 states of a free atom in the DFT code (1 atoms): 36 s on 8 vCPUs (AMD EPYC).", "r²SCAN+rVV10 relaxation of a bulk metal in the DFT code (2 atoms): 15 s on 8 vCPUs (AMD EPYC).", "RPBE single point of a clean slab, with the search for lower states, in the DFT code (104 atoms): 231 s on 16 vCPUs (AMD EPYC).", "RPBE states of a free atom in the DFT code (1 atoms): 7 s on 8 vCPUs (AMD EPYC).", "RPBE relaxation of a bulk metal in the DFT code (2 atoms): 7 s on 8 vCPUs (AMD EPYC).", "PBEsol single point of a clean slab, with the search for lower states, in the DFT code (104 atoms): 243 s on 16 vCPUs (AMD EPYC).", "PBEsol states of a free atom in the DFT code (1 atoms): 6 s on 8 vCPUs (AMD EPYC).", "PBEsol relaxation of a bulk metal in the DFT code (2 atoms): 7 s on 8 vCPUs (AMD EPYC)."]}